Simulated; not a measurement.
{"formula": "CuCmOTe", "space_group": "P4/nmm", "property": "Bader charges", "method": {"name": "r²SCAN, with Bader's analysis of the density", "program": "our DFT code", "known_error": "In our tests on over 100 crystals, our DFT code's and VASP's mean charges of an element differed by 0.01 e in the median, and by about 0.3 e at most, in perchlorates, where our DFT code's match a calculation with all the electrons."}, "notes": ["A Bader charge is not an oxidation state: in a salt it's usually smaller, and in an alloy it also counts how the atoms share the space.", "Our own script averages the atoms' charges, and gives any maximum of the density on a bond between two like atoms of a non-metal or metalloid to those atoms.", "The values leave out spin–orbit coupling.", "The remaining notes are on the crystal's structure and ground state.", "Nearly all the compounds of Cm from which the hull is built are copies of like elements' compounds, so a missing competing phase is likelier than usual.", "The gap in r²SCAN is typically 20 to 30% too narrow, by our tests.", "With spin–orbit coupling a gap in r²SCAN is usually too narrow, so it needn't be nearer the real one than the gap without.", "r²SCAN can choose the wrong magnetic order, or give one to a crystal that really has none."], "structure": {"origin_choice": 2, "cell": {"a": 4.061, "c": 9.384}, "sites": [["Cu", "2a", 0.75, 0.25, 0], ["Cm", "2c", 0.25, 0.25, 0.3769], ["O", "2b", 0.75, 0.25, 0.5], ["Te", "2c", 0.25, 0.25, 0.8194]], "relaxed_in": "r²SCAN", "starting_structure": "a guess, made by putting other elements into another crystal's structure, with its cell estimated from like compounds, by learned potentials and a fit to DFT's volumes"}, "values": {"mean_charges_e": {"Cu": 0.23, "Cm": 1.97, "O": -1.34, "Te": -0.87}, "mean_basin_volumes_Å3": {"Cu": 14.4, "Cm": 18.6, "O": 12.5, "Te": 31.9}}, "ground_state": {"method": "r²SCAN", "program": "our DFT code", "energy_above_hull_meV_per_atom": 26, "magnetic_order": "antiferromagnetic"}, "run_times": {"this_property": ["Our DFT code, r²SCAN single point with Bader charges (8 atoms, 256 k-points, spin-polarised): 2.4 min on 4 vCPUs (Intel Xeon)."]}}